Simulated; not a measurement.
{"material": "P6₃/mmc Zr(10-10) on P-3m1 MgAl₂C₂(10-11)", "family": "metals on semiconductors and insulators", "design": {"substrate": "MgAl2C2", "film": "Zr", "fit": 1}, "method": "One abrupt interface between two stoichiometric slabs in vacuum, at 0 K, with the film strained to the substrate. Each crystal was relaxed beforehand in r²SCAN+rVV10 in VASP. The learned potential PET-MAD ranked its faces and endings, and with D3 chose the arrangement, and but for a ferromagnet set the film's thinning and inner displacements and each slab's far face, which DFT holds as they are. r²SCAN+rVV10 in our DFT code (PAW, 480 eV, dipole correction) relaxed up to 6 Å on each side of the interface, and the same atoms of each slab alone, for up to three pairs of endings. The values are those of the pair with the highest work of separation less what its two cuts cost in the potential. Band edges are those of the unstrained bulk crystals in HSE06, plus any spin–orbit shift from r²SCAN in VASP, lined up by the atoms' potentials in each slab's middle, and followed to the interface along any field there.", "check_against_measurements": {"summary": "The barriers were compared with published measurements on 249 pairs, whatever face was measured and with a pair's two barriers related by its measured gap, and were 0.45 eV off for electrons and 0.53 for holes (root mean square), with the largest misses on wide gaps. Their differences between two substrates under one metal beat predicting none, though for electrons only narrowly without the gaps of over 5 eV, but those between two metals on one substrate didn't: they were 0.44 eV off against 0.38, though 70% of those measured at 0.2 eV or more had the right sign. The works were compared with those of 62 pairs, mostly from liquid drops on ceramics or glass and then raised by 28% (the median by which the solid metals' calculated surface energies exceed their liquids' measured surface tensions), and were 0.76 J/m² too high on average, most of all on nitrides, SiC and diamond, and their differences were worse than predicting none (1.04 against 0.54 J/m²). The dipole is unchecked. Where two metals' barriers were calculated to differ by 0.65 eV or more, the measured difference was typically a third of that, so a ranking of metals is the calculation's, and may not hold in real contacts. The 25 electron barriers that were calculated at 0.6 eV or less, with 1.5 eV or more for holes, were 0.5 eV too low on average. About a fifth of the library was added after this comparison: most of its magnets, ordered alloys and semimetals, every crystal of over 24 atoms, and those with Pr, Nd or a noble gas. Eleven electron barriers with those metals, seven of them Cr's, were then 0.77 eV off, or 0.43 without Cr on BN, which was 2.2 eV too low. Three more were stopped unfinished.", "properties": {"electron barrier": {"bar": "missed, with an error in a change of substrate of 0.63 eV, against a bar of 0.40 and 1.31 for predicting no change", "least_change_taken_as_resolved": "0.65 eV"}, "hole barrier": {"bar": "missed, with an error in a change of substrate of 0.80 eV, against a bar of 0.40 and 1.71 for predicting no change", "least_change_taken_as_resolved": "0.8 eV"}}, "failed": {"a barrier's change between two metals on one substrate": "an error of 0.44 eV, against a bar of 0.40 and 0.38 for predicting no change", "work of separation": "an error in a change of 1.04 J/m², against a bar of 0.45 and 0.54 for predicting no change"}}, "known_limit": "Against measurements of liquid metals on crystals with a gap, this method's works of separation did worse than predicting no change. They are those of ideal, clean faces, and can be many times the measured ones, above all on diamond, SiC and nitrides.", "warnings": ["Nothing tests whether the two crystals would react, or whether this interface could be grown. Other faces, endings or oxygen contents can give very different values."], "substrate": {"formula": "MgAl2C2", "space_group": "P-3m1", "lattice_lengths_A": [3.366, 3.366, 5.76], "face": "(10-11)", "cells_in_the_ending": 1, "outer_planes_before_relaxing": "Al, MgC at 0.7 Å, C at 1.0 Å, Al at 1.6 Å", "hse06_gap_eV": 2.53, "spin_orbit_coupling_included": false, "bare_ionisation_energy_eV": 4.1, "bare_electron_affinity_eV": 1.58}, "film": {"formula": "Zr", "space_group": "P6_3/mmc", "lattice_lengths_A": [3.236, 3.236, 5.14], "face": "(10-10)", "cells_in_the_ending": 1, "outer_planes_before_relaxing": "Zr, Zr at 0.9 Å, Zr at 2.8 Å", "bare_work_function_eV": 3.79}, "fit": "4 cells of Zr(10-10) on 3 of MgAl₂C₂(10-11), with [2-423] along [1-10-1], in 65.2 Å² and 145 atoms; the film is strained by −0.3% and −1.8% in the plane and +1.0% along its normal", "values": {"electron_barrier_eV": 1.29, "hole_barrier_eV": 1.24, "work_of_separation_J_per_m2": 2.69, "shortest_distance_across_A": 2.34, "interface_dipole_eV": 0.92}, "standard_errors": {}, "definitions": {"electron_barrier_eV": "The substrate's conduction edge less the Fermi level.", "hole_barrier_eV": "The Fermi level less the substrate's valence edge.", "work_of_separation_J_per_m2": "The energy to part the interface into two relaxed slabs, with the film still strained.", "shortest_distance_across_A": "The shortest distance between an atom of the substrate and one of the film.", "interface_dipole_eV": "How far joining raises the film's levels against the substrate's, from where a common vacuum level puts them."}, "search": ["the learned potential PET-MAD, with D3's dispersion, relaxed 32 placings, and has a work of separation of 2.81 J/m² for this one", "MgAl₂C₂ ends, before relaxing and in one cell of its face, in Al, MgC at 0.7 Å, C at 1.0 Å, Al at 1.6 Å", "Zr ends, before relaxing and in one cell of its face, in Zr, Zr at 0.9 Å, Zr at 2.8 Å"], "other_endings": [], "bonding": "shortest distance across 2.34 Å (Zr–C, the film's atom first); contacts within 1.17 times their covalent radii and 0.7 Å of both atoms' shortest: Zr–C 6.1 per nm² at 2.34–2.37 Å, Zr–Al 13.8 per nm² at 2.68–3.04 Å, Zr–Mg 4.6 per nm² at 3.19–3.45 Å", "structure": {"cell_A": [[-5.049, -6.456, 0.0], [5.049, -6.456, 0.0], [0.0, 0.0, 44.8]], "symbols": "Al C Mg C Al Al C Mg C Al Al C Mg C Al Al C Mg C Al Al C Mg C Al Al C Mg C Al Al C Mg C Al Al C Mg C Al Al C Mg C Al Al C Mg C Al Al C Mg C Al Al C Mg C Al Al C Mg C Al Al C Mg C Al Al C Mg C Al Al C Mg C Al Al C Mg C Al Al C Mg C Al Al C Mg C Al Al C Mg C Al Al C Mg C Al Zr Zr Zr Zr Zr Zr Zr Zr Zr Zr Zr Zr Zr Zr Zr Zr Zr Zr Zr Zr Zr Zr Zr Zr Zr Zr Zr Zr Zr Zr Zr Zr Zr Zr Zr Zr Zr Zr Zr Zr", "substrate_atoms": 105, "positions_from_the_learned_potential_A": [[-1.69, -4.19, 6.95], [-0.0, -3.28, 7.39], [3.37, -7.79, 7.53], [-1.68, -6.05, 7.77], [-0.0, -5.28, 8.48], [-0.0, -2.8, 9.35], [3.37, -8.41, 10.03], [-0.0, -0.13, 10.24], [0.0, -4.77, 10.41], [-1.68, -3.9, 11.03], [3.37, -7.94, 11.99], [0.0, -0.63, 12.65], [-0.0, -5.27, 12.81], [-1.68, -3.44, 12.98], [0.0, -2.59, 13.64], [-0.0, -0.17, 14.59], [0.0, -5.77, 15.25], [-1.68, -3.95, 15.41], [-0.0, -2.12, 15.58], [3.37, -7.73, 16.24], [-0.0, -5.31, 17.19], [-1.68, -4.46, 17.85], [-0.0, -2.63, 18.02], [3.37, -7.26, 18.18], [-1.68, -6.41, 18.83], [-1.68, -4.01, 19.79], [-0.01, -3.14, 20.47], [3.37, -7.82, 20.61], [-1.68, -5.97, 20.78], [-0.05, -5.11, 21.48], [0.0, -2.7, 22.43], [3.37, -8.21, 23.04], [-1.68, -6.51, 23.57], [-0.02, -4.6, 23.43], [-1.68, -3.52, 24.18], [1.68, -4.19, 6.95], [-1.68, -9.74, 7.39], [-3.36, -7.79, 7.53], [1.68, -6.05, 7.77], [3.36, -5.28, 8.48], [-1.68, -9.26, 9.35], [-3.37, -8.41, 10.03], [-1.68, -6.58, 10.24], [3.37, -4.77, 10.41], [1.68, -3.9, 11.03], [-3.37, -7.94, 11.99], [-1.68, -7.09, 12.65], [3.37, -5.27, 12.81], [1.68, -3.44, 12.98], [-1.68, -9.04, 13.64], [-1.68, -6.63, 14.59], [3.37, -5.77, 15.25], [1.68, -3.95, 15.41], [-1.68, -8.58, 15.58], [-3.37, -7.73, 16.24], [3.37, -5.31, 17.19], [1.68, -4.46, 17.85], [-1.68, -9.09, 18.02], [-3.37, -7.26, 18.18], [1.68, -6.41, 18.83], [1.66, -3.99, 19.8], [-1.68, -9.6, 20.45], [-3.38, -7.76, 20.59], [1.65, -5.95, 20.77], [3.37, -5.11, 21.35], [-1.68, -9.05, 22.38], [-3.38, -8.33, 23.17], [1.7, -6.51, 23.07], [3.37, -4.79, 23.25], [1.83, -3.86, 23.95], [-0.0, -10.64, 6.95], [1.68, -9.74, 7.39], [0.0, -7.79, 7.53], [-0.0, -12.51, 7.77], [-3.37, -5.28, 8.48], [1.68, -9.26, 9.35], [0.0, -8.41, 10.03], [1.68, -6.58, 10.24], [-3.37, -4.77, 10.41], [-0.0, -10.35, 11.03], [-0.0, -7.94, 11.99], [1.68, -7.09, 12.65], [-3.37, -5.27, 12.81], [-0.0, -9.9, 12.98], [1.68, -9.04, 13.64], [1.68, -6.63, 14.59], [-3.37, -5.77, 15.25], [-0.0, -10.41, 15.41], [1.68, -8.58, 15.58], [0.0, -7.73, 16.24], [-3.37, -5.31, 17.19], [0.0, -10.91, 17.85], [1.68, -9.09, 18.02], [-0.0, -7.26, 18.18], [0.0, -12.86, 18.83], [0.03, -10.45, 19.8], [1.7, -9.59, 20.47], [0.02, -7.76, 20.59], [0.03, -12.41, 20.77], [-3.32, -5.1, 21.48], [1.69, -9.15, 22.44], [0.01, -8.33, 23.17], [-0.02, -0.05, 23.07], [-3.34, -4.6, 23.43], [-0.14, -10.32, 23.96], [3.37, -6.53, 37.85], [0.85, -1.69, 36.91], [3.37, -8.14, 35.11], [0.84, -3.3, 34.16], [3.37, -6.52, 32.32], [0.85, -1.68, 31.35], [3.37, -8.24, 29.66], [0.92, -3.23, 28.52], [3.37, -6.44, 25.64], [1.08, -1.68, 25.48], [-1.68, -9.76, 37.85], [0.85, -11.38, 36.91], [3.37, -4.91, 35.11], [-4.2, -6.53, 34.16], [-1.68, -9.75, 32.32], [0.85, -11.37, 31.35], [3.37, -4.87, 29.57], [-4.56, -6.57, 28.27], [-1.69, -10.12, 26.62], [-3.55, -4.98, 25.77], [-1.68, -6.53, 37.85], [0.85, -8.15, 36.91], [-1.68, -8.14, 35.11], [0.84, -9.75, 34.16], [-1.68, -6.52, 32.32], [0.85, -8.14, 31.35], [-1.67, -8.05, 29.62], [0.77, -9.68, 28.51], [-1.68, -6.97, 27.02], [0.6, -8.13, 25.49], [-1.68, -3.3, 37.85], [0.85, -4.92, 36.91], [-1.68, -4.91, 35.11], [0.84, -6.53, 34.16], [-1.68, -3.29, 32.32], [0.85, -4.91, 31.35], [-1.68, -4.95, 29.29], [1.2, -6.56, 28.28], [-1.68, -2.82, 26.97], [0.2, -4.97, 25.77]], "relaxed_positions_A": [[-1.69, -4.19, 6.95], [-0.0, -3.28, 7.39], [3.37, -7.79, 7.53], [-1.68, -6.05, 7.77], [-0.0, -5.28, 8.48], [-0.0, -2.8, 9.35], [3.37, -8.41, 10.03], [-0.0, -0.13, 10.24], [0.0, -4.77, 10.41], [-1.68, -3.9, 11.03], [3.37, -7.94, 11.99], [0.0, -0.63, 12.65], [0.0, -5.27, 12.81], [-1.68, -3.44, 12.98], [0.0, -2.59, 13.64], [0.0, -0.17, 14.59], [0.0, -5.77, 15.25], [-1.68, -3.95, 15.41], [0.0, -2.12, 15.58], [3.37, -7.73, 16.24], [0.0, -5.31, 17.19], [-1.68, -4.46, 17.85], [0.0, -2.63, 18.02], [3.37, -7.26, 18.18], [-1.68, -6.41, 18.84], [-1.68, -4.02, 19.81], [-0.01, -3.15, 20.5], [3.37, -7.83, 20.63], [-1.68, -5.96, 20.78], [-0.04, -5.12, 21.51], [0.01, -2.7, 22.47], [3.37, -8.24, 23.09], [-1.68, -6.57, 23.65], [-0.0, -4.61, 23.47], [-1.68, -3.56, 24.21], [1.68, -4.19, 6.95], [-1.68, -9.74, 7.39], [-3.36, -7.79, 7.53], [1.68, -6.05, 7.77], [3.36, -5.28, 8.48], [-1.68, -9.26, 9.35], [-3.37, -8.41, 10.03], [-1.68, -6.58, 10.24], [3.37, -4.77, 10.41], [1.68, -3.9, 11.03], [-3.37, -7.94, 11.99], [-1.68, -7.09, 12.65], [3.37, -5.27, 12.81], [1.68, -3.44, 12.98], [-1.68, -9.04, 13.64], [-1.68, -6.63, 14.59], [3.37, -5.77, 15.25], [1.68, -3.95, 15.41], [-1.68, -8.58, 15.58], [-3.37, -7.73, 16.24], [3.37, -5.31, 17.19], [1.68, -4.46, 17.85], [-1.68, -9.09, 18.02], [-3.37, -7.26, 18.18], [1.68, -6.41, 18.84], [1.65, -4.0, 19.81], [-1.68, -9.6, 20.44], [-3.38, -7.76, 20.6], [1.65, -5.96, 20.78], [3.37, -5.1, 21.34], [-1.68, -9.09, 22.39], [-3.37, -8.32, 23.21], [1.78, -6.51, 23.14], [3.37, -4.72, 23.22], [1.83, -3.87, 24.0], [-0.0, -10.64, 6.95], [1.68, -9.74, 7.39], [0.0, -7.79, 7.53], [-0.0, -12.51, 7.77], [-3.37, -5.28, 8.48], [1.68, -9.26, 9.35], [0.0, -8.41, 10.03], [1.68, -6.58, 10.24], [-3.37, -4.77, 10.41], [-0.0, -10.35, 11.03], [0.0, -7.94, 11.99], [1.68, -7.09, 12.65], [-3.37, -5.27, 12.81], [0.0, -9.9, 12.98], [1.68, -9.04, 13.64], [1.68, -6.63, 14.59], [-3.37, -5.77, 15.25], [0.0, -10.41, 15.41], [1.68, -8.58, 15.58], [0.0, -7.73, 16.24], [-3.37, -5.31, 17.19], [0.0, -10.91, 17.85], [1.68, -9.09, 18.02], [0.0, -7.26, 18.18], [0.0, -12.87, 18.84], [0.04, -10.45, 19.81], [1.69, -9.6, 20.5], [0.02, -7.76, 20.6], [0.03, -12.41, 20.78], [-3.33, -5.12, 21.51], [1.67, -9.15, 22.47], [0.01, -8.32, 23.21], [-0.09, -0.06, 23.14], [-3.36, -4.61, 23.47], [-0.15, -10.33, 24.0], [3.37, -6.51, 37.89], [0.84, -1.67, 36.95], [3.36, -8.11, 35.16], [0.84, -3.27, 34.2], [3.37, -6.49, 32.37], [0.84, -1.66, 31.4], [3.37, -8.25, 29.66], [0.93, -3.25, 28.57], [3.37, -6.54, 25.91], [1.12, -1.68, 25.48], [-1.68, -9.73, 37.89], [0.84, -11.35, 36.95], [3.36, -4.89, 35.16], [-4.21, -6.5, 34.2], [-1.68, -9.72, 32.37], [0.84, -11.34, 31.4], [3.37, -4.9, 29.61], [-4.43, -6.55, 28.41], [-1.68, -10.16, 26.61], [-3.58, -5.02, 25.8], [-1.68, -6.51, 37.89], [0.84, -8.13, 36.95], [-1.68, -8.11, 35.16], [0.84, -9.73, 34.2], [-1.68, -6.49, 32.37], [0.84, -8.11, 31.4], [-1.68, -8.06, 29.67], [0.76, -9.7, 28.56], [-1.68, -7.04, 27.06], [0.56, -8.13, 25.48], [-1.68, -3.28, 37.89], [0.84, -4.9, 36.95], [-1.68, -4.89, 35.16], [0.84, -6.5, 34.2], [-1.68, -3.27, 32.37], [0.84, -4.89, 31.4], [-1.68, -4.96, 29.39], [1.06, -6.55, 28.41], [-1.68, -2.92, 27.04], [0.21, -5.02, 25.79]], "largest_force_eV_per_A": 0.043}, "run_times": ["structure search with the learned potential PET-MAD and D3 (145 atoms): 293 s on 16 vCPUs (AMD EPYC).", "r²SCAN+rVV10 potentials and edges of a bulk crystal in our DFT code (5 atoms): 4 s on 16 vCPUs (AMD EPYC).", "HSE06 band edges of a bulk crystal in our DFT code (5 atoms): 6 s on 16 vCPUs (AMD EPYC).", "r²SCAN+rVV10 relaxation of a slab in our DFT code, 3 runs (40 to 145 atoms): 33 to 352 s each on 16 vCPUs (AMD EPYC, Intel Xeon).", "r²SCAN+rVV10 single point of a slab in our DFT code, 3 runs (40 to 145 atoms): 23 to 150 s each on 16 vCPUs (AMD EPYC, Intel Xeon)."]}